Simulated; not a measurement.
{"material": "P-3m1 Ta₂C(10-10) on P2₁/c Ba₂TiO₄(010)", "family": "metals on semiconductors and insulators", "design": {"substrate": "Ba2TiO4", "film": "Ta2C", "fit": 1}, "method": "One abrupt interface between two stoichiometric slabs in vacuum, at 0 K, with the film strained to the substrate. Indices are on the axes of each space group's standard setting. Each crystal was relaxed beforehand in r²SCAN+rVV10 in VASP. The learned potential PET-MAD ranked its faces and endings, and with D3 chose the arrangement, and but for magnetic metals and some other magnets set the film's thinning and inner displacements and each slab's far face, which DFT holds as they are. r²SCAN+rVV10 in our DFT code (PAW, 480 eV, dipole correction) relaxed up to 6 Å on each side of the interface, and the same atoms of each slab alone, for up to three pairs of endings. The values are those of the pair with the highest work of separation less the cost of its two cuts, which is the potential's less what the bare slabs gain in DFT. Band edges are those of the unstrained bulk crystals in HSE06, plus any spin–orbit shift from r²SCAN in VASP, lined up by the atoms' potentials in each slab's middle, and followed to the interface along any field there.", "check_against_measurements": {"summary": "The barriers were compared with published measurements on 249 pairs, whatever face was measured and with a pair's two barriers related by its measured gap, and were 0.45 eV off for electrons and 0.53 for holes (root mean square), with the largest misses on wide gaps. Their differences between two substrates under one metal beat predicting none, though for electrons only narrowly without the gaps of over 5 eV, but those between two metals on one substrate didn't: they were 0.44 eV off against 0.38, though 70% of those measured at 0.2 eV or more had the right sign. The works were compared with those of 62 pairs, mostly from liquid drops on ceramics or glass and then raised by 28% (the median by which the solid metals' calculated surface energies exceed their liquids' measured surface tensions), and were 0.76 J/m² too high on average, most of all on nitrides, SiC and diamond, and their differences were worse than predicting none (1.04 against 0.54 J/m²). The dipole is unchecked. Where two metals' barriers were calculated to differ by 0.65 eV or more, the measured difference was typically a third of that, so a ranking of metals is the calculation's, and may not hold in real contacts. The 25 electron barriers that were calculated at 0.6 eV or less, with 1.5 eV or more for holes, were 0.5 eV too low on average. About a fifth of the library was added after this comparison: most of its magnets, ordered alloys and semimetals, every crystal of over 24 atoms, and those with Pr, Nd or a noble gas. Eleven electron barriers with those metals, seven of them Cr's, were then 0.77 eV off, or 0.43 without Cr on BN, which was 2.2 eV too low. Three more were stopped unfinished.", "properties": {"electron barrier": {"bar": "missed, with an error in a change of substrate of 0.63 eV, against a bar of 0.40 and 1.31 for predicting no change", "least_change_taken_as_resolved": "0.65 eV"}, "hole barrier": {"bar": "missed, with an error in a change of substrate of 0.80 eV, against a bar of 0.40 and 1.71 for predicting no change", "least_change_taken_as_resolved": "0.8 eV"}}, "failed": {"a barrier's change between two metals on one substrate": "an error of 0.44 eV, against a bar of 0.40 and 0.38 for predicting no change", "work of separation": "an error in a change of 1.04 J/m², against a bar of 0.45 and 0.54 for predicting no change"}}, "known_limit": "Against measurements of liquid metals on crystals with a gap, this method's works of separation did worse than predicting no change. They are those of ideal, clean faces, and can be many times the measured ones, above all on diamond, SiC and nitrides.", "warnings": ["Only those faces of Ba₂TiO₄ that have small cells were tried, so it may have one of lower energy.", "Nothing tests how far the two crystals would react in time, or whether this interface could be grown. Other faces, endings or oxygen contents can give very different values."], "caution": "Some of these results are doubtful; see the notes after them.", "substrate": {"formula": "Ba2TiO4", "space_group": "P2_1/c", "lattice_lengths_A": [6.095, 7.654, 11.82], "face": "(010)", "cells_in_the_ending": 1, "outer_planes_before_relaxing": "BaO, BaO₂ at 1.4 Å, TiO at 1.8 Å, TiO at 2.2 Å (the cut goes through a plane of Ba₂O₂, and leaves it partly filled, with BaO)", "on_the_relaxed_bare_face": "each element's outermost atom lies at a depth of 0.0 Å for O, 0.1 Å for Ba and 1.6 Å for Ti", "hse06_gap_eV": 5.76, "r2scan_rvv10_gap_without_spin_orbit_coupling_eV": 4.77, "spin_orbit_coupling_included": true, "bare_ionisation_energy_eV": 5.32, "bare_electron_affinity_eV": -0.44}, "film": {"formula": "Ta2C", "space_group": "P-3m1", "lattice_lengths_A": [3.103, 3.103, 4.935], "face": "(10-10)", "cells_in_the_ending": 1, "outer_planes_before_relaxing": "Ta, C at 0.9 Å, Ta at 1.8 Å, Ta at 2.7 Å", "on_the_relaxed_bare_face": "each element's outermost atom lies at a depth of 0.0 Å for Ta and 0.5 Å for C", "note": "The lattice lengths are the unstrained crystal's, and the bare levels the strained film's.", "bare_work_function_eV": 3.78}, "fit": "4 cells of Ta₂C(10-10) on 1 of Ba₂TiO₄(010), with [1-213] along [100], in 63.9 Å² and 130 atoms; the film is strained by +4.7% and −0.4% in the plane and −1.5% along its normal", "values": {"electron_barrier_eV": 1.11, "hole_barrier_eV": 4.66, "work_of_separation_J_per_m2": 1.68, "shortest_distance_across_A": 1.99, "interface_dipole_eV": 3.11}, "standard_errors": {}, "definitions": {"electron_barrier_eV": "The substrate's conduction edge less the Fermi level.", "hole_barrier_eV": "The Fermi level less the substrate's valence edge.", "work_of_separation_J_per_m2": "The energy to part the interface into two relaxed slabs, with the film still strained.", "shortest_distance_across_A": "The shortest distance between an atom of the substrate and one of the film.", "interface_dipole_eV": "How far joining raises the film's levels against the substrate's, from where a common vacuum level puts them."}, "search": ["the learned potential PET-MAD, with D3's dispersion, relaxed 48 placings of 3 pairs of endings, and has a work of separation of 1.92 J/m² for this one", "Ba₂TiO₄ ends, before relaxing and in one cell of its face, in BaO, BaO₂ at 1.4 Å, TiO at 1.8 Å, TiO at 2.2 Å (the cut goes through a plane of Ba₂O₂, and leaves it partly filled, with BaO)", "Ta₂C ends, before relaxing and in one cell of its face, in Ta, C at 0.9 Å, Ta at 1.8 Å, Ta at 2.7 Å"], "other_endings": ["in the same DFT with Ta₂C ending in C, Ta at 0.9 Å, Ta at 1.8 Å, C at 2.7 Å, which ranks 0.75 J/m² behind: electron barrier 3.69 eV, hole barrier 2.07 eV, dipole +2.30 eV and work of separation 1.32 J/m², with a bare work function of 5.56 eV for Ta₂C and Ta–O nearest across (its joined cell's furthest atom, of O, moved 0.55 Å)", "in the same DFT with Ta₂C ending in Ta, Ta at 0.9 Å, C at 1.8 Å, Ta at 2.7 Å, which ranks 0.84 J/m² behind: electron barrier 2.71 eV, hole barrier 3.05 eV, dipole +2.19 eV and work of separation 1.23 J/m², with a bare work function of 4.46 eV for Ta₂C and Ta–O nearest across (its joined cell's furthest atom, of O, moved 0.55 Å)"], "bonding": "shortest distance across 1.99 Å (Ta–O, the film's atom first); contacts within 1.17 times their covalent radii and 0.7 Å of both atoms' shortest: Ta–O 6.3 per nm² at 1.99–2.18 Å, C–Ba 3.1 per nm² at 2.89–3.28 Å, Ta–Ba 1.6 per nm² at 3.47 Å", "structure": {"cell_A": [[6.096, 0.0, 0.0], [-0.626, 10.478, 0.0], [0.0, 0.0, 46.08]], "symbols": "O Ba Ba O O Ti O O Ti O O Ba O Ba Ba O Ba O O Ti O O Ti O O Ba O Ba Ba O Ba O O Ti O O Ti O O Ba O Ba Ba O Ba O O Ti O O Ti O O Ba O Ba Ba O Ba O O Ti O O Ti O O Ba Ba O Ta C Ta Ta C Ta Ta C Ta Ta C Ta Ta C Ta Ta C Ta Ta C Ta Ta C Ta Ta C Ta Ta C Ta Ta C Ta Ta C Ta Ta C Ta Ta C Ta Ta C Ta Ta C Ta Ta C Ta Ta C Ta Ta C Ta Ta C Ta", "substrate_atoms": 70, "positions_from_the_learned_potential_A": [[0.39, 10.22, 6.83], [1.24, 2.2, 6.9], [1.26, 6.39, 8.02], [2.53, 4.06, 8.08], [4.89, 5.83, 8.23], [0.96, 9.76, 8.44], [5.38, 2.82, 8.32], [2.45, 8.73, 8.67], [4.25, 4.24, 8.75], [2.01, 0.94, 9.14], [-0.35, 9.04, 9.48], [4.63, 0.5, 9.37], [1.39, 5.98, 10.47], [1.42, 3.17, 10.56], [4.06, 7.26, 10.43], [4.08, 4.38, 10.54], [0.89, 9.66, 11.79], [5.98, 1.44, 11.88], [3.54, 9.71, 11.93], [1.1, 6.11, 12.24], [3.05, 1.96, 12.34], [-0.31, 7.2, 12.58], [4.46, 0.87, 12.69], [0.79, 4.47, 12.99], [2.63, 6.69, 13.04], [4.2, 4.45, 13.17], [0.73, 9.77, 14.29], [1.25, 2.08, 14.37], [4.22, 8.4, 14.38], [4.74, 0.71, 14.46], [1.27, 6.03, 15.58], [2.84, 3.79, 15.72], [4.68, 6.01, 15.76], [1.01, 9.61, 16.06], [5.78, 3.28, 16.17], [2.42, 8.52, 16.41], [4.37, 4.37, 16.52], [1.94, 0.77, 16.82], [-0.52, 9.03, 16.86], [4.63, 0.79, 17.0], [1.38, 5.95, 18.12], [1.48, 3.16, 18.2], [3.99, 7.32, 18.21], [4.09, 4.53, 18.29], [0.84, 9.69, 19.41], [5.99, 1.45, 19.54], [3.53, 9.71, 19.59], [1.1, 6.11, 19.89], [3.05, 1.96, 20.0], [-0.19, 7.38, 20.29], [4.48, 0.87, 20.31], [0.77, 4.5, 20.7], [2.66, 6.61, 20.66], [4.21, 4.35, 20.8], [1.9, 9.97, 23.31], [1.25, 1.9, 22.16], [3.95, 8.38, 21.95], [5.01, 0.65, 22.0], [1.28, 5.62, 23.4], [2.87, 3.42, 23.51], [4.18, 5.91, 23.43], [0.77, 9.47, 24.64], [5.74, 3.49, 23.48], [1.45, 7.74, 25.21], [4.29, 4.26, 24.18], [0.85, 0.63, 25.44], [5.23, 9.09, 24.01], [4.41, 0.9, 24.47], [4.33, 7.43, 25.61], [4.47, 4.42, 26.05], [2.49, 1.11, 39.25], [2.75, 3.14, 38.75], [-0.42, 10.39, 37.85], [1.64, 2.49, 36.83], [3.65, 1.91, 36.03], [0.52, 9.14, 35.16], [2.54, 1.24, 34.25], [2.8, 3.23, 33.36], [-0.3, 10.45, 32.48], [1.72, 2.53, 31.58], [3.64, 1.92, 30.7], [0.57, 9.2, 29.88], [2.69, 1.28, 28.88], [2.78, 3.24, 28.04], [0.45, 0.07, 27.3], [3.55, 8.97, 39.25], [4.43, 0.52, 38.75], [1.26, 7.77, 37.85], [2.7, 10.35, 36.83], [4.7, 9.77, 36.03], [2.2, 6.53, 35.16], [3.59, 9.1, 34.25], [4.48, 0.61, 33.36], [1.38, 7.83, 32.48], [2.78, 10.39, 31.57], [4.69, 9.78, 30.68], [2.25, 6.59, 29.88], [3.69, 9.18, 28.82], [4.6, 0.72, 27.91], [1.33, 7.87, 27.24], [5.23, 6.35, 39.25], [5.48, 8.38, 38.75], [2.94, 5.15, 37.85], [4.38, 7.73, 36.83], [0.28, 7.15, 36.03], [3.88, 3.91, 35.16], [5.27, 6.48, 34.25], [5.54, 8.47, 33.36], [3.06, 5.21, 32.48], [4.44, 7.79, 31.57], [0.27, 7.17, 30.71], [3.94, 3.96, 29.92], [5.39, 6.54, 28.92], [5.58, 8.52, 28.0], [3.05, 5.2, 27.43], [0.81, 3.73, 39.25], [1.07, 5.76, 38.75], [4.62, 2.53, 37.85], [-0.04, 5.11, 36.83], [1.97, 4.53, 36.03], [5.56, 1.29, 35.16], [0.86, 3.86, 34.25], [1.12, 5.85, 33.36], [4.74, 2.59, 32.48], [0.03, 5.16, 31.59], [1.95, 4.55, 30.72], [5.63, 1.33, 29.89], [0.97, 3.91, 28.93], [1.12, 5.89, 27.98], [4.73, 2.83, 27.44]], "relaxed_positions_A": [[0.39, 10.22, 6.83], [1.24, 2.2, 6.9], [1.26, 6.39, 8.02], [2.53, 4.06, 8.08], [4.89, 5.83, 8.23], [0.96, 9.76, 8.44], [5.38, 2.82, 8.32], [2.45, 8.73, 8.67], [4.25, 4.24, 8.75], [2.01, 0.94, 9.14], [-0.35, 9.04, 9.48], [4.63, 0.5, 9.37], [1.39, 5.98, 10.47], [1.42, 3.17, 10.56], [4.06, 7.26, 10.43], [4.08, 4.38, 10.54], [0.89, 9.66, 11.79], [5.98, 1.44, 11.88], [3.54, 9.71, 11.93], [1.1, 6.11, 12.24], [3.05, 1.96, 12.34], [-0.31, 7.2, 12.58], [4.46, 0.87, 12.69], [0.79, 4.47, 12.99], [2.63, 6.69, 13.04], [4.2, 4.45, 13.17], [0.73, 9.77, 14.29], [1.25, 2.08, 14.37], [4.22, 8.4, 14.38], [4.74, 0.71, 14.46], [1.27, 6.03, 15.58], [2.84, 3.79, 15.72], [4.68, 6.01, 15.76], [1.01, 9.61, 16.06], [5.78, 3.28, 16.17], [2.42, 8.52, 16.41], [4.37, 4.37, 16.52], [1.94, 0.77, 16.82], [-0.52, 9.03, 16.86], [4.63, 0.79, 17.0], [1.38, 5.95, 18.12], [1.48, 3.16, 18.2], [3.99, 7.32, 18.21], [4.09, 4.53, 18.29], [0.84, 9.69, 19.41], [5.99, 1.45, 19.54], [3.53, 9.71, 19.59], [1.1, 6.11, 19.89], [3.05, 1.96, 20.0], [-0.19, 7.39, 20.25], [4.48, 0.88, 20.33], [0.77, 4.49, 20.64], [2.68, 6.6, 20.61], [4.21, 4.33, 20.84], [1.78, 9.89, 23.17], [1.24, 1.84, 22.22], [3.9, 8.38, 21.98], [4.93, 0.68, 22.04], [1.27, 5.6, 23.38], [2.86, 3.44, 23.42], [4.24, 5.93, 23.37], [0.68, 9.46, 24.56], [5.75, 3.53, 23.36], [1.22, 7.66, 25.13], [4.3, 4.26, 24.1], [0.83, 0.69, 25.34], [5.08, 9.1, 24.06], [4.25, 0.77, 24.66], [4.44, 7.32, 25.66], [4.56, 4.36, 25.94], [2.64, 1.17, 39.22], [2.89, 3.19, 38.72], [-0.27, 10.44, 37.82], [1.79, 2.54, 36.79], [3.79, 1.97, 36.0], [0.67, 9.2, 35.13], [2.68, 1.3, 34.21], [2.95, 3.28, 33.33], [-0.15, 10.51, 32.45], [1.86, 2.6, 31.55], [3.79, 1.97, 30.66], [0.72, 9.24, 29.81], [2.79, 1.32, 28.84], [2.87, 3.27, 27.98], [0.62, 0.1, 27.23], [3.7, 9.03, 39.22], [4.57, 0.57, 38.72], [1.41, 7.82, 37.82], [2.84, 10.4, 36.79], [4.85, 9.82, 36.0], [2.35, 6.58, 35.13], [3.74, 9.16, 34.21], [4.63, 0.66, 33.33], [1.53, 7.89, 32.45], [2.93, 10.46, 31.52], [4.84, 9.84, 30.63], [2.41, 6.66, 29.81], [3.81, 9.24, 28.74], [4.74, 0.79, 27.9], [1.41, 7.92, 27.11], [5.38, 6.41, 39.22], [5.63, 8.43, 38.72], [3.09, 5.2, 37.82], [4.52, 7.78, 36.79], [0.43, 7.21, 36.0], [4.03, 3.96, 35.13], [5.42, 6.54, 34.21], [5.68, 8.52, 33.33], [3.21, 5.27, 32.45], [4.6, 7.87, 31.52], [0.43, 7.23, 30.67], [4.07, 4.01, 29.84], [5.51, 6.58, 28.88], [5.69, 8.55, 27.96], [3.16, 5.22, 27.38], [0.96, 3.79, 39.22], [1.21, 5.81, 38.72], [4.77, 2.58, 37.82], [0.11, 5.16, 36.79], [2.11, 4.59, 36.0], [5.71, 1.34, 35.13], [1.0, 3.92, 34.21], [1.27, 5.9, 33.33], [4.89, 2.65, 32.45], [0.18, 5.24, 31.55], [2.09, 4.62, 30.68], [5.78, 1.38, 29.83], [1.06, 3.96, 28.9], [1.24, 5.93, 27.96], [4.86, 2.88, 27.41]], "largest_force_eV_per_A": 0.061}, "notes_on_the_results": {"warnings": ["The slab of Ba₂TiO₄ carries a field, by which its levels are put 0.23 eV lower at the interface than in its middle. The values are less sure for that.", "Ba₂TiO₄'s bare levels, and so the dipole, are those of its partly filled plane, and may be far from a real surface's. So may the line-up, where the crystals hardly bond.", "The joined cell has rearranged, moving an atom of O in Ba₂TiO₄ by 1.8 Å, and another search could end elsewhere."]}, "run_times": ["structure search with the learned potential PET-MAD and D3 (130 atoms): 451 s on 16 vCPUs (AMD EPYC).", "r²SCAN+rVV10 potentials and edges of a bulk crystal in our DFT code (28 atoms): 15 s on 16 vCPUs (AMD EPYC).", "HSE06 band edges of a bulk crystal in our DFT code (28 atoms): 9 s on 60 vCPUs (AMD EPYC).", "r²SCAN+rVV10 relaxation of a slab in our DFT code (130 atoms): 4,129 s on 16 vCPUs (Intel Xeon).", "r²SCAN+rVV10 relaxation of a slab in our DFT code (130 atoms): 1,259 s on 16 vCPUs (Intel Xeon).", "r²SCAN+rVV10 single point of a slab in our DFT code (130 atoms): 5,454 s on 16 vCPUs (Intel Xeon).", "r²SCAN+rVV10 relaxation of a slab in our DFT code, 6 runs (60 to 130 atoms): 77 to 683 s each on 16 vCPUs (Intel Xeon).", "r²SCAN+rVV10 single point of a slab in our DFT code, 6 runs (60 to 130 atoms): 80 to 344 s each on 16 vCPUs (Intel Xeon)."]}